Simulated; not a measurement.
{"series": "Adsorption of MeNH2 on bare oxides", "what_changes": "the oxide", "about": "These values are gathered from the members' own records, and the series may have further members that aren't given here. A pair of members is compared in the methods that have both. The methods disagree on it if two put it in opposite orders, each by more than any stated margin, and it's otherwise too close to tell if one is within that margin. Signs are counted likewise. A percentage is null where the mean size is within the margin. Agreement between methods doesn't show that they're right.", "quantities": [{"quantity": "adsorption energy, in eV", "methods_and_checks": ["Plane-wave PAW DFT, with one adsorbate in a periodic slab's cell. A learned potential proposed the poses, r²SCAN+rVV10 relaxed the best, and the other functionals took its lowest structure, which they relaxed again on metals and left as it was elsewhere, so another form may be lower in them. Each value is for the lowest structure found in which the adsorbate stays whole, counted from the clean slab and the free adsorbate, and is negative for binding. A member that reacted in every start, or in effect in its lowest structure, is missing. Reactions weren't searched for and no barrier was calculated, so a member with no remark on a lower product may be only metastable too. Members can also differ in their cell, as each one's coverage shows, and unlike surfaces in their slab's thickness and in how fully they're ended."], "members": [{"member": "bare α-Al₂O₃(0001)", "note": "0.7 per nm²; N bonded to the surface's Al at 1.96 Å", "r²SCAN+rVV10": -2.05, "rev-vdW-DF2": -1.89, "RPBE-D3": -1.81, "HSE06-D3": -2.08, "ωB97M-V": -2.02}, {"member": "bare anatase TiO₂(101)", "note": "0.9 per nm²; N bonded to the surface's Ti at 2.25 Å", "r²SCAN+rVV10": -1.47, "rev-vdW-DF2": -1.32, "RPBE-D3": -1.3, "HSE06-D3": -1.46, "ωB97M-V": -1.48}, {"member": "bare monoclinic ZrO₂(-111)", "note": "0.8 per nm²; N bonded to the surface's Zr at 2.38 Å, hydrogen-bonded", "r²SCAN+rVV10": -1.49, "rev-vdW-DF2": -1.36, "RPBE-D3": -1.32, "HSE06-D3": -1.51, "ωB97M-V": -1.53}, {"member": "bare monoclinic HfO₂(-111)", "note": "0.8 per nm²; N bonded to the surface's Hf at 2.34 Å, hydrogen-bonded", "r²SCAN+rVV10": -1.61, "rev-vdW-DF2": -1.44, "RPBE-D3": -1.39, "HSE06-D3": -1.59, "ωB97M-V": -1.63}], "agreement": {"margin": 0.05, "all methods": {"on_each_member's_sign": {"agree": 4, "disagree": 0}, "on_each_pair's_order": {"agree": 5, "disagree": 0, "too_close_to_tell": 1}}, "rev-vdW-DF2 against r²SCAN+rVV10": {"on_each_member's_sign": {"agree": 4, "disagree": 0}, "on_each_pair's_order": {"agree": 5, "disagree": 0, "too_close_to_tell": 1}, "mean_difference": 0.152, "mean_absolute_difference_as_percent_of_the_mean_size": 9.2, "mean_absolute_difference_in_changes_between_members_as_percent_of_their_mean_size": 7.0}, "RPBE-D3 against r²SCAN+rVV10": {"on_each_member's_sign": {"agree": 4, "disagree": 0}, "on_each_pair's_order": {"agree": 5, "disagree": 0, "too_close_to_tell": 1}, "mean_difference": 0.2, "mean_absolute_difference_as_percent_of_the_mean_size": 12.1, "mean_absolute_difference_in_changes_between_members_as_percent_of_their_mean_size": 14.0}, "HSE06-D3 against r²SCAN+rVV10": {"on_each_member's_sign": {"agree": 4, "disagree": 0}, "on_each_pair's_order": {"agree": 5, "disagree": 0, "too_close_to_tell": 1}, "mean_difference": -0.005, "mean_absolute_difference_as_percent_of_the_mean_size": 1.2, "mean_absolute_difference_in_changes_between_members_as_percent_of_their_mean_size": 9.7}, "ωB97M-V against r²SCAN+rVV10": {"on_each_member's_sign": {"agree": 4, "disagree": 0}, "on_each_pair's_order": {"agree": 5, "disagree": 0, "too_close_to_tell": 1}, "mean_difference": -0.01, "mean_absolute_difference_as_percent_of_the_mean_size": 1.5, "mean_absolute_difference_in_changes_between_members_as_percent_of_their_mean_size": 11.8}}}]}